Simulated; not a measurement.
{"material": "Fm-3m TaC(100) on Fm-3m SrTe(100)", "family": "metals on semiconductors and insulators", "design": {"substrate": "SrTe", "film": "TaC", "fit": 1}, "method": "One abrupt interface between two stoichiometric slabs in vacuum, at 0 K, with the film strained to the substrate. Each crystal was relaxed beforehand in r²SCAN+rVV10 in VASP. The learned potential PET-MAD ranked its faces and endings, and with D3 chose the arrangement, and but for a ferromagnet set the film's thinning and inner displacements and each slab's far face, which DFT holds as they are. r²SCAN+rVV10 in our DFT code (PAW, 480 eV, dipole correction) relaxed up to 6 Å on each side of the interface, and the same atoms of each slab alone, for up to three pairs of endings. The values are those of the pair with the highest work of separation less what its two cuts cost in the potential. Band edges are those of the unstrained bulk crystals in HSE06, plus any spin–orbit shift from r²SCAN in VASP, lined up by the atoms' potentials in each slab's middle, and followed to the interface along any field there.", "check_against_measurements": {"summary": "The barriers were compared with published measurements on 249 pairs, whatever face was measured and with a pair's two barriers related by its measured gap, and were 0.45 eV off for electrons and 0.53 for holes (root mean square), with the largest misses on wide gaps. Their differences between two substrates under one metal beat predicting none, though for electrons only narrowly without the gaps of over 5 eV, but those between two metals on one substrate didn't: they were 0.44 eV off against 0.38, though 70% of those measured at 0.2 eV or more had the right sign. The works were compared with those of 62 pairs, mostly from liquid drops on ceramics or glass and then raised by 28% (the median by which the solid metals' calculated surface energies exceed their liquids' measured surface tensions), and were 0.76 J/m² too high on average, most of all on nitrides, SiC and diamond, and their differences were worse than predicting none (1.04 against 0.54 J/m²). The dipole is unchecked. Where two metals' barriers were calculated to differ by 0.65 eV or more, the measured difference was typically a third of that, so a ranking of metals is the calculation's, and may not hold in real contacts. The 25 electron barriers that were calculated at 0.6 eV or less, with 1.5 eV or more for holes, were 0.5 eV too low on average. About a fifth of the library was added after this comparison: most of its magnets, ordered alloys and semimetals, every crystal of over 24 atoms, and those with Pr, Nd or a noble gas. Eleven electron barriers with those metals, seven of them Cr's, were then 0.77 eV off, or 0.43 without Cr on BN, which was 2.2 eV too low. Three more were stopped unfinished.", "properties": {"electron barrier": {"bar": "missed, with an error in a change of substrate of 0.63 eV, against a bar of 0.40 and 1.31 for predicting no change", "least_change_taken_as_resolved": "0.65 eV"}, "hole barrier": {"bar": "missed, with an error in a change of substrate of 0.80 eV, against a bar of 0.40 and 1.71 for predicting no change", "least_change_taken_as_resolved": "0.8 eV"}}, "failed": {"a barrier's change between two metals on one substrate": "an error of 0.44 eV, against a bar of 0.40 and 0.38 for predicting no change", "work of separation": "an error in a change of 1.04 J/m², against a bar of 0.45 and 0.54 for predicting no change"}}, "warnings": ["Nothing tests whether the two crystals would react, or whether this interface could be grown. Other faces, endings or oxygen contents can give very different values."], "caution": "Some of these results are doubtful; see the notes after them.", "substrate": {"formula": "SrTe", "space_group": "Fm-3m", "lattice_lengths_A": [6.679, 6.679, 6.679], "face": "(100)", "cells_in_the_ending": 1, "outer_planes_before_relaxing": "SrTe, SrTe at 3.3 Å", "hse06_gap_eV": 2.2, "spin_orbit_coupling_included": true, "bare_ionisation_energy_eV": 4.61, "bare_electron_affinity_eV": 2.42}, "film": {"formula": "TaC", "space_group": "Fm-3m", "lattice_lengths_A": [4.455, 4.455, 4.455], "face": "(100)", "cells_in_the_ending": 1, "outer_planes_before_relaxing": "TaC, TaC at 2.2 Å", "bare_work_function_eV": 3.71}, "fit": "9 cells of TaC(100) on 4 of SrTe(100), with [01-1] along [011], in 89.2 Å² and 156 atoms; the film is strained by −0.1% and −0.1% in the plane and +0.2% along its normal", "values": {"electron_barrier_eV": 0.83, "hole_barrier_eV": 1.37, "work_of_separation_J_per_m2": 0.67, "shortest_distance_across_A": 2.87, "interface_dipole_eV": 0.47}, "standard_errors": {}, "definitions": {"electron_barrier_eV": "The substrate's conduction edge less the Fermi level.", "hole_barrier_eV": "The Fermi level less the substrate's valence edge.", "work_of_separation_J_per_m2": "The energy to part the interface into two relaxed slabs, with the film still strained.", "shortest_distance_across_A": "The shortest distance between an atom of the substrate and one of the film.", "interface_dipole_eV": "How far joining raises the film's levels against the substrate's, from where a common vacuum level puts them."}, "search": ["the learned potential PET-MAD, with D3's dispersion, relaxed 32 placings, and has a work of separation of 0.66 J/m² for this one", "SrTe ends, before relaxing and in one cell of its face, in SrTe, SrTe at 3.3 Å", "TaC ends, before relaxing and in one cell of its face, in TaC, TaC at 2.2 Å"], "other_endings": [], "bonding": "shortest distance across 2.87 Å (C–Sr, the film's atom first); contacts within 1.17 times their covalent radii and 0.7 Å of both atoms' shortest: C–Sr 1.1 per nm² at 2.87 Å, Ta–Te 4.5 per nm² at 3.26–3.30 Å, Ta–Sr 5.6 per nm² at 3.37–3.64 Å", "structure": {"cell_A": [[9.446, 0.0, 0.0], [0.0, 9.446, 0.0], [0.0, 0.0, 44.8]], "symbols": "Sr Te Sr Te Sr Te Sr Te Sr Te Sr Te Sr Te Sr Te Sr Te Sr Te Sr Te Sr Te Sr Te Sr Te Sr Te Sr Te Sr Te Sr Te Sr Te Sr Te Sr Te Sr Te Sr Te Sr Te Ta C Ta C Ta C Ta C Ta C Ta C Ta C Ta C Ta C Ta C Ta C Ta C Ta C Ta C Ta C Ta C Ta C Ta C Ta C Ta C Ta C Ta C Ta C Ta C Ta C Ta C Ta C Ta C Ta C Ta C Ta C Ta C Ta C Ta C Ta C Ta C Ta C Ta C Ta C Ta C Ta C Ta C Ta C Ta C Ta C Ta C Ta C Ta C Ta C Ta C Ta C Ta C Ta C Ta C", "substrate_atoms": 48, "positions_from_the_learned_potential_A": [[2.37, 2.36, 7.05], [0.0, 0.0, 6.93], [0.01, 0.0, 10.27], [2.36, 2.37, 10.31], [2.36, 2.36, 13.62], [0.0, 0.0, 13.62], [0.0, 0.0, 16.96], [2.36, 2.36, 16.96], [2.38, 2.34, 20.28], [0.0, 9.44, 20.3], [9.44, 9.44, 23.64], [2.42, 2.29, 23.58], [2.37, 7.09, 7.05], [0.0, 4.73, 6.93], [0.01, 4.73, 10.27], [2.36, 7.09, 10.31], [2.36, 7.08, 13.62], [0.0, 4.72, 13.62], [0.0, 4.72, 16.96], [2.36, 7.08, 16.96], [2.38, 7.1, 20.28], [9.45, 4.72, 20.33], [9.44, 4.71, 23.59], [2.42, 7.14, 23.58], [7.09, 2.36, 7.05], [4.73, 0.0, 6.93], [4.73, 0.0, 10.27], [7.09, 2.37, 10.31], [7.08, 2.36, 13.62], [4.72, 0.0, 13.62], [4.72, 0.0, 16.96], [7.08, 2.36, 16.96], [7.07, 2.34, 20.28], [4.72, 9.44, 20.23], [4.72, 9.44, 23.55], [7.02, 2.28, 23.58], [7.09, 7.09, 7.05], [4.73, 4.73, 6.93], [4.73, 4.73, 10.27], [7.09, 7.09, 10.31], [7.08, 7.08, 13.62], [4.72, 4.72, 13.62], [4.72, 4.72, 16.96], [7.08, 7.08, 16.96], [7.07, 7.1, 20.28], [4.73, 4.72, 20.3], [4.72, 4.71, 23.64], [7.02, 7.14, 23.58], [4.78, 6.32, 37.65], [6.36, 7.89, 37.87], [3.21, 7.89, 35.51], [4.78, 6.32, 35.59], [4.78, 6.31, 33.34], [3.21, 4.74, 33.34], [3.21, 7.9, 31.08], [4.78, 6.32, 31.12], [4.78, 6.38, 28.9], [3.21, 7.9, 28.81], [3.17, 7.86, 26.68], [4.78, 6.28, 26.55], [7.93, 6.32, 37.65], [0.06, 7.89, 37.87], [6.35, 7.89, 35.51], [7.93, 6.32, 35.59], [7.93, 6.31, 33.34], [6.35, 4.74, 33.34], [6.35, 7.9, 31.07], [7.93, 6.32, 31.16], [7.9, 6.35, 28.98], [6.34, 7.9, 28.81], [6.39, 7.86, 26.66], [7.96, 6.29, 26.68], [1.63, 6.32, 37.65], [3.21, 7.89, 37.87], [0.06, 7.89, 35.51], [1.63, 6.32, 35.59], [1.63, 6.31, 33.34], [0.06, 4.74, 33.34], [0.06, 7.89, 31.1], [1.63, 6.32, 31.16], [1.66, 6.35, 28.99], [0.06, 7.91, 28.91], [0.06, 7.87, 26.87], [1.6, 6.29, 26.69], [4.78, 3.17, 37.65], [6.36, 4.74, 37.87], [3.21, 4.74, 35.51], [4.78, 3.17, 35.59], [4.78, 3.17, 33.34], [3.21, 1.59, 33.34], [3.21, 4.74, 31.11], [4.78, 3.17, 31.12], [4.78, 3.1, 28.89], [3.22, 4.74, 28.91], [3.19, 4.74, 26.87], [4.78, 3.2, 26.54], [7.93, 3.17, 37.65], [0.06, 4.74, 37.87], [6.35, 4.74, 35.51], [7.93, 3.17, 35.59], [7.93, 3.17, 33.34], [6.35, 1.59, 33.34], [6.35, 4.74, 31.1], [7.93, 3.17, 31.16], [7.89, 3.13, 28.98], [6.34, 4.74, 28.9], [6.37, 4.75, 26.86], [7.96, 3.2, 26.67], [1.63, 3.17, 37.65], [3.21, 4.74, 37.87], [0.06, 4.74, 35.51], [1.63, 3.17, 35.59], [1.63, 3.17, 33.34], [0.06, 1.59, 33.34], [0.06, 4.74, 31.14], [1.63, 3.17, 31.16], [1.66, 3.14, 28.98], [0.05, 4.74, 28.97], [0.06, 4.75, 26.96], [1.6, 3.2, 26.69], [4.78, 0.02, 37.65], [6.36, 1.59, 37.87], [3.21, 1.59, 35.51], [4.78, 0.02, 35.59], [4.78, 0.02, 33.34], [3.21, 7.89, 33.34], [3.22, 1.59, 31.08], [4.78, 0.02, 31.07], [4.78, 0.02, 28.75], [3.21, 1.59, 28.81], [3.17, 1.63, 26.67], [4.78, 0.02, 26.39], [7.93, 0.02, 37.65], [0.06, 1.59, 37.87], [6.35, 1.59, 35.51], [7.93, 0.02, 35.59], [7.93, 0.02, 33.34], [6.35, 7.89, 33.34], [6.35, 1.59, 31.08], [7.93, 0.02, 31.12], [7.86, 0.02, 28.89], [6.34, 1.58, 28.81], [6.39, 1.63, 26.65], [7.96, 0.02, 26.53], [1.63, 0.02, 37.65], [3.21, 1.59, 37.87], [0.06, 1.59, 35.51], [1.63, 0.02, 35.59], [1.63, 0.02, 33.34], [0.06, 7.89, 33.34], [0.06, 1.59, 31.11], [1.63, 0.02, 31.12], [1.69, 0.02, 28.9], [0.06, 1.57, 28.9], [0.06, 1.61, 26.87], [1.6, 0.02, 26.55]], "relaxed_positions_A": [[2.37, 2.36, 7.05], [0.0, 0.0, 6.93], [0.01, 0.0, 10.27], [2.36, 2.37, 10.31], [2.36, 2.36, 13.62], [0.0, 0.0, 13.62], [0.0, 0.0, 16.96], [2.36, 2.36, 16.96], [2.38, 2.34, 20.28], [0.0, 9.44, 20.29], [9.44, 9.44, 23.62], [2.41, 2.3, 23.61], [2.37, 7.09, 7.05], [0.0, 4.73, 6.93], [0.01, 4.73, 10.27], [2.36, 7.09, 10.31], [2.36, 7.08, 13.62], [0.0, 4.72, 13.62], [0.0, 4.72, 16.96], [2.36, 7.08, 16.96], [2.38, 7.1, 20.28], [9.45, 4.72, 20.31], [9.45, 4.72, 23.58], [2.42, 7.14, 23.61], [7.09, 2.36, 7.05], [4.73, 0.0, 6.93], [4.73, 0.0, 10.27], [7.09, 2.37, 10.31], [7.08, 2.36, 13.62], [4.72, 0.0, 13.62], [4.72, 0.0, 16.96], [7.08, 2.36, 16.96], [7.07, 2.34, 20.28], [4.73, 9.44, 20.25], [4.73, 9.44, 23.63], [7.04, 2.31, 23.61], [7.09, 7.09, 7.05], [4.73, 4.73, 6.93], [4.73, 4.73, 10.27], [7.09, 7.09, 10.31], [7.08, 7.08, 13.62], [4.72, 4.72, 13.62], [4.72, 4.72, 16.96], [7.08, 7.08, 16.96], [7.07, 7.1, 20.28], [4.72, 4.72, 20.29], [4.73, 4.71, 23.62], [7.03, 7.13, 23.61], [4.78, 6.32, 37.67], [6.36, 7.89, 37.9], [3.2, 7.89, 35.54], [4.78, 6.32, 35.61], [4.78, 6.32, 33.36], [3.2, 4.74, 33.36], [3.19, 7.88, 31.1], [4.78, 6.31, 31.16], [4.78, 6.38, 28.94], [3.21, 7.9, 28.87], [3.16, 7.85, 26.74], [4.78, 6.28, 26.6], [7.93, 6.32, 37.67], [0.06, 7.89, 37.9], [6.35, 7.89, 35.54], [7.93, 6.32, 35.61], [7.93, 6.32, 33.36], [6.35, 4.74, 33.36], [6.36, 7.88, 31.1], [7.93, 6.32, 31.19], [7.9, 6.33, 29.01], [6.35, 7.9, 28.87], [6.39, 7.85, 26.73], [7.94, 6.3, 26.71], [1.63, 6.32, 37.67], [3.21, 7.89, 37.9], [0.05, 7.89, 35.54], [1.63, 6.32, 35.61], [1.63, 6.32, 33.36], [0.05, 4.74, 33.36], [0.06, 7.87, 31.12], [1.63, 6.31, 31.19], [1.65, 6.34, 29.01], [0.05, 7.91, 28.92], [0.06, 7.86, 26.87], [1.61, 6.3, 26.72], [4.78, 3.17, 37.67], [6.36, 4.75, 37.9], [3.2, 4.74, 35.54], [4.78, 3.17, 35.61], [4.78, 3.17, 33.36], [3.2, 1.59, 33.36], [3.19, 4.75, 31.12], [4.78, 3.17, 31.15], [4.79, 3.1, 28.94], [3.22, 4.74, 28.92], [3.17, 4.74, 26.88], [4.77, 3.2, 26.59], [7.93, 3.17, 37.67], [0.06, 4.75, 37.9], [6.35, 4.74, 35.54], [7.93, 3.17, 35.61], [7.93, 3.17, 33.36], [6.35, 1.59, 33.36], [6.37, 4.74, 31.12], [7.93, 3.17, 31.19], [7.9, 3.14, 29.01], [6.33, 4.74, 28.91], [6.38, 4.74, 26.87], [7.94, 3.19, 26.7], [1.63, 3.17, 37.67], [3.21, 4.75, 37.9], [0.05, 4.74, 35.54], [1.63, 3.17, 35.61], [1.63, 3.17, 33.36], [0.05, 1.59, 33.36], [0.05, 4.74, 31.14], [1.63, 3.17, 31.19], [1.64, 3.15, 29.01], [0.05, 4.74, 28.97], [0.06, 4.74, 26.95], [1.61, 3.18, 26.72], [4.78, 0.02, 37.67], [6.36, 1.6, 37.9], [3.2, 1.59, 35.54], [4.78, 0.02, 35.61], [4.78, 0.02, 33.36], [3.2, 7.89, 33.36], [3.19, 1.6, 31.1], [4.78, 0.02, 31.14], [4.78, 0.02, 28.88], [3.21, 1.59, 28.87], [3.16, 1.64, 26.74], [4.78, 0.02, 26.5], [7.93, 0.02, 37.67], [0.06, 1.6, 37.9], [6.35, 1.59, 35.54], [7.93, 0.02, 35.61], [7.93, 0.02, 33.36], [6.35, 7.89, 33.36], [6.36, 1.61, 31.1], [7.93, 0.02, 31.15], [7.86, 0.03, 28.94], [6.34, 1.58, 28.87], [6.39, 1.64, 26.73], [7.96, 0.02, 26.59], [1.63, 0.02, 37.67], [3.21, 1.6, 37.9], [0.05, 1.59, 35.54], [1.63, 0.02, 35.61], [1.63, 0.02, 33.36], [0.05, 7.89, 33.36], [0.05, 1.61, 31.12], [1.62, 0.02, 31.16], [1.69, 0.02, 28.94], [0.06, 1.57, 28.92], [0.06, 1.62, 26.87], [1.6, 0.02, 26.6]], "largest_force_eV_per_A": 0.05}, "notes_on_the_results": {"known_limit": "Against measurements of liquid metals on crystals with a gap, this method's works of separation did worse than predicting no change. They are those of ideal, clean faces, and can be many times the measured ones, above all on diamond, SiC and nitrides. Our DFT code often warns that a k-mesh, which is shifted off Γ, lacks the crystal's symmetry. For 107 bulk crystals with that warning, the HSE06 gaps were within 0.1 eV of VASP's. Its effect on the slabs is untested. "}, "run_times": ["structure search with the learned potential PET-MAD and D3 (156 atoms): 160 s on 16 vCPUs (AMD EPYC).", "r²SCAN+rVV10 potentials and edges of a bulk crystal in our DFT code (2 atoms): 7 s on 16 vCPUs (AMD EPYC).", "HSE06 band edges of a bulk crystal in our DFT code (2 atoms): 7 s on 16 vCPUs (AMD EPYC).", "r²SCAN+rVV10 relaxation of a slab in our DFT code, 3 runs (48 to 156 atoms): 25 to 862 s each on 16 vCPUs (AMD EPYC).", "r²SCAN+rVV10 single point of a slab in our DFT code, 3 runs (48 to 156 atoms): 34 to 345 s each on 16 vCPUs (AMD EPYC)."]}